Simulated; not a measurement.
{"material": "Fm-3m Au(100) on P4₂/mnm CoF₂(110)", "family": "metals on semiconductors and insulators", "design": {"substrate": "CoF2", "film": "Au", "fit": 1}, "method": "One abrupt interface between two stoichiometric slabs in vacuum, at 0 K, with the film strained to the substrate. Indices are on the axes of each space group's standard setting. Each crystal was relaxed beforehand in r²SCAN+rVV10 in VASP. The learned potential PET-MAD ranked its faces and endings, and with D3 chose the arrangement, and but for magnetic metals and some other magnets set the film's thinning and inner displacements and each slab's far face, which DFT holds as they are. r²SCAN+rVV10 in our DFT code (PAW, 480 eV, dipole correction) relaxed up to 6 Å on each side of the interface, and the same atoms of each slab alone, for up to three pairs of endings. The values are those of the pair with the highest work of separation less the cost of its two cuts, which is the potential's less what the bare slabs gain in DFT. Band edges are those of the unstrained bulk crystals in HSE06, plus any spin–orbit shift from r²SCAN in VASP, lined up by the atoms' potentials in each slab's middle, and followed to the interface along any field there.", "check_against_measurements": {"summary": "The barriers were compared with published measurements on 249 pairs, whatever face was measured and with a pair's two barriers related by its measured gap, and were 0.45 eV off for electrons and 0.53 for holes (root mean square), with the largest misses on wide gaps. Their differences between two substrates under one metal beat predicting none, though for electrons only narrowly without the gaps of over 5 eV, but those between two metals on one substrate didn't: they were 0.44 eV off against 0.38, though 70% of those measured at 0.2 eV or more had the right sign. The works were compared with those of 62 pairs, mostly from liquid drops on ceramics or glass and then raised by 28% (the median by which the solid metals' calculated surface energies exceed their liquids' measured surface tensions), and were 0.76 J/m² too high on average, most of all on nitrides, SiC and diamond, and their differences were worse than predicting none (1.04 against 0.54 J/m²). The dipole is unchecked. Where two metals' barriers were calculated to differ by 0.65 eV or more, the measured difference was typically a third of that, so a ranking of metals is the calculation's, and may not hold in real contacts. The 25 electron barriers that were calculated at 0.6 eV or less, with 1.5 eV or more for holes, were 0.5 eV too low on average. About a fifth of the library was added after this comparison: most of its magnets, ordered alloys and semimetals, every crystal of over 24 atoms, and those with Pr, Nd or a noble gas. Eleven electron barriers with those metals, seven of them Cr's, were then 0.77 eV off, or 0.43 without Cr on BN, which was 2.2 eV too low. Three more were stopped unfinished.", "properties": {"electron barrier": {"bar": "missed, with an error in a change of substrate of 0.63 eV, against a bar of 0.40 and 1.31 for predicting no change", "least_change_taken_as_resolved": "0.65 eV"}, "hole barrier": {"bar": "missed, with an error in a change of substrate of 0.80 eV, against a bar of 0.40 and 1.71 for predicting no change", "least_change_taken_as_resolved": "0.8 eV"}}, "failed": {"a barrier's change between two metals on one substrate": "an error of 0.44 eV, against a bar of 0.40 and 0.38 for predicting no change", "work of separation": "an error in a change of 1.04 J/m², against a bar of 0.45 and 0.54 for predicting no change"}}, "warnings": ["HSE06 can miss a magnet's gap by over 1 eV. It makes those of iron(III)'s and chromium(III)'s oxides too wide, and those of manganese(II)'s compounds too narrow.", "Nothing tests how far the two crystals would react in time, or whether this interface could be grown. Other faces, endings or oxygen contents can give very different values."], "caution": "Some of these results are doubtful; see the notes after them.", "substrate": {"formula": "CoF2", "space_group": "P4_2/mnm", "lattice_lengths_A": [4.632, 4.632, 3.179], "face": "(110)", "cells_in_the_ending": 1, "outer_planes_before_relaxing": "F, Co₂F₂ at 1.3 Å, F at 2.6 Å", "on_the_relaxed_bare_face": "each element's outermost atom lies at a depth of 0.0 Å for F and 1.1 Å for Co", "space_group_note": "The group is that without the spins. The cell was relaxed in a magnetic order of lower symmetry.", "hse06_gap_eV": 4.97, "r2scan_rvv10_gap_without_spin_orbit_coupling_eV": 1.71, "spin_orbit_coupling_included": false, "bare_ionisation_energy_eV": 7.99, "bare_electron_affinity_eV": 3.02}, "film": {"formula": "Au", "space_group": "Fm-3m", "lattice_lengths_A": [4.112, 4.112, 4.112], "face": "(100)", "cells_in_the_ending": 1, "outer_planes_before_relaxing": "Au, Au at 2.1 Å", "note": "The lattice lengths are the unstrained crystal's, and the bare levels the strained film's.", "bare_work_function_eV": 5.2}, "fit": "5 cells of Au(100) on 2 of CoF₂(110), with [031] along [001], in 41.6 Å² and 102 atoms; the film is strained by +0.8% and −2.2% in the plane and +1.1% along its normal", "values": {"electron_barrier_eV": 2.7, "hole_barrier_eV": 2.26, "work_of_separation_J_per_m2": 0.66, "shortest_distance_across_A": 2.47, "interface_dipole_eV": -0.52}, "standard_errors": {}, "definitions": {"electron_barrier_eV": "The substrate's conduction edge less the Fermi level.", "hole_barrier_eV": "The Fermi level less the substrate's valence edge.", "work_of_separation_J_per_m2": "The energy to part the interface into two relaxed slabs, with the film still strained.", "shortest_distance_across_A": "The shortest distance between an atom of the substrate and one of the film.", "interface_dipole_eV": "How far joining raises the film's levels against the substrate's, from where a common vacuum level puts them."}, "search": ["the learned potential PET-MAD, with D3's dispersion, relaxed 32 placings, and has a work of separation of 0.58 J/m² for this one", "CoF₂ ends, before relaxing and in one cell of its face, in F, Co₂F₂ at 1.3 Å, F at 2.6 Å", "the potential has no spin, and was given Zn in place of Co"], "other_endings": [], "bonding": "shortest distance across 2.47 Å (Au–F, the film's atom first); contacts within 1.17 times their covalent radii and 0.7 Å of both atoms' shortest: Au–Co 2.4 per nm² at 2.81 Å", "magnetism": ["bulk CoF₂ is antiferromagnetic, with 2.7 µB on Co, which came lowest from 7 collinear starts in VASP's r²SCAN before it was relaxed; longer and non-collinear orders weren't tried, and the real crystal's may differ", "in our DFT code's spheres, which differ from VASP's, its magnetic atoms nearest the interface have 2.6 µB on Co, against 2.6 µB on Co at the bare face; inside the slab they have 2.6 µB on Co", "CoF₂'s cells are counted as magnetic ones, and its slab's moments needn't cancel", "with spins started as in the bulk, the joined cell has −0.1 µB, and its parts 0.0"], "moments_of_the_structures_atoms_bohr_magnetons": [-0.09, 2.55, -2.56, 0.04, 0.04, -0.0, -0.01, 2.58, -2.58, 0.02, 0.02, -0.03, -0.03, 2.58, -2.58, 0.02, 0.02, -0.02, -0.02, 2.58, -2.58, 0.02, 0.02, -0.02, -0.02, 2.58, -2.58, 0.02, 0.02, -0.03, -0.02, 2.55, -2.58, 0.03, 0.02, -0.07, -0.09, 2.55, -2.56, 0.04, 0.04, -0.0, -0.01, 2.58, -2.58, 0.02, 0.02, -0.03, -0.03, 2.58, -2.58, 0.02, 0.02, -0.02, -0.02, 2.58, -2.58, 0.02, 0.02, -0.02, -0.02, 2.57, -2.58, 0.02, 0.02, -0.02, -0.02, 2.56, -2.58, 0.02, 0.03, -0.08, 0.0, 0.0, -0.0, 0.0, 0.0, 0.0, 0.0, 0.0, 0.0, -0.0, -0.0, -0.0, 0.0, 0.0, -0.0, -0.0, 0.0, -0.0, 0.0, 0.0, 0.0, 0.0, 0.0, 0.0, -0.0, -0.0, -0.0, 0.0, 0.0, 0.02], "structure": {"cell_A": [[6.358, 0.0, 0.0], [0.0, 6.55, 0.0], [0.0, 0.0, 44.8]], "symbols": "F Co Co F F F F Co Co F F F F Co Co F F F F Co Co F F F F Co Co F F F F Co Co F F F F Co Co F F F F Co Co F F F F Co Co F F F F Co Co F F F F Co Co F F F F Co Co F F F Au Au Au Au Au Au Au Au Au Au Au Au Au Au Au Au Au Au Au Au Au Au Au Au Au Au Au Au Au Au", "substrate_atoms": 72, "positions_from_the_learned_potential_A": [[0.0, 6.55, 6.72], [0.0, 3.28, 8.08], [1.59, 0.0, 7.84], [1.59, 2.07, 7.87], [1.59, 4.49, 7.89], [0.0, 0.01, 9.28], [0.0, 3.27, 10.04], [6.36, 6.55, 11.27], [1.59, 3.27, 11.35], [1.59, 5.26, 11.31], [1.59, 1.29, 11.31], [0.0, 3.28, 12.6], [0.0, 0.0, 13.3], [0.0, 3.28, 14.59], [1.59, 0.0, 14.59], [1.59, 1.99, 14.59], [1.59, 4.56, 14.59], [0.0, 0.0, 15.88], [0.0, 3.28, 16.58], [0.0, 0.0, 17.87], [1.59, 3.28, 17.87], [1.59, 5.26, 17.87], [1.59, 1.29, 17.87], [0.0, 3.28, 19.15], [0.0, 0.0, 19.85], [6.36, 3.28, 21.12], [1.58, 0.0, 21.13], [1.59, 1.98, 21.2], [1.59, 4.57, 21.19], [6.35, 6.54, 22.52], [6.35, 3.29, 23.13], [0.01, 6.55, 24.52], [1.59, 3.28, 24.4], [1.62, 5.31, 24.57], [1.6, 1.25, 24.53], [6.35, 3.29, 25.64], [3.18, 6.55, 6.72], [3.18, 3.28, 8.08], [4.77, 0.0, 7.84], [4.77, 2.07, 7.87], [4.77, 4.49, 7.89], [3.18, 0.01, 9.28], [3.18, 3.27, 10.04], [3.18, 6.55, 11.27], [4.77, 3.27, 11.35], [4.77, 5.26, 11.31], [4.77, 1.29, 11.31], [3.18, 3.28, 12.6], [3.18, 0.0, 13.3], [3.18, 3.28, 14.59], [4.77, 0.0, 14.59], [4.77, 1.99, 14.59], [4.77, 4.56, 14.59], [3.18, 0.0, 15.88], [3.18, 3.28, 16.58], [3.18, 0.0, 17.87], [4.77, 3.28, 17.87], [4.77, 5.26, 17.87], [4.77, 1.29, 17.87], [3.18, 3.28, 19.15], [3.18, 0.0, 19.85], [3.18, 3.27, 21.12], [4.78, 6.55, 21.12], [4.77, 1.98, 21.19], [4.77, 4.56, 21.18], [3.18, 6.55, 22.45], [3.18, 3.28, 23.12], [3.18, 0.01, 24.4], [4.75, 3.28, 24.42], [4.75, 5.31, 24.58], [4.76, 1.25, 24.58], [3.16, 3.26, 25.66], [3.53, 3.34, 38.08], [4.16, 5.3, 36.01], [3.53, 3.34, 33.92], [4.17, 5.31, 31.82], [3.52, 3.33, 29.74], [4.19, 5.34, 27.67], [4.8, 0.72, 38.08], [5.44, 2.68, 36.01], [4.8, 0.72, 33.92], [5.43, 2.69, 31.83], [4.81, 0.7, 29.75], [5.38, 2.58, 27.76], [0.99, 2.03, 38.08], [1.62, 3.99, 36.01], [0.99, 2.03, 33.92], [1.63, 4.0, 31.83], [0.99, 2.02, 29.74], [1.63, 4.08, 27.77], [2.26, 5.96, 38.08], [2.89, 1.37, 36.01], [2.26, 5.96, 33.92], [2.89, 1.38, 31.83], [2.24, 5.98, 29.76], [2.82, 1.28, 27.65], [6.07, 4.65, 38.08], [0.35, 0.06, 36.01], [6.08, 4.65, 33.92], [0.35, 0.07, 31.84], [6.06, 4.65, 29.74], [0.31, 0.04, 27.48]], "relaxed_positions_A": [[0.0, 6.55, 6.72], [0.0, 3.28, 8.08], [1.59, 0.0, 7.84], [1.59, 2.07, 7.87], [1.59, 4.49, 7.89], [0.0, 0.01, 9.28], [0.0, 3.27, 10.04], [6.36, 6.55, 11.27], [1.59, 3.27, 11.35], [1.59, 5.26, 11.31], [1.59, 1.29, 11.31], [0.0, 3.28, 12.6], [0.0, 0.0, 13.3], [0.0, 3.28, 14.59], [1.59, 0.0, 14.59], [1.59, 1.99, 14.59], [1.59, 4.56, 14.59], [0.0, 0.0, 15.88], [0.0, 3.28, 16.58], [0.0, 0.0, 17.87], [1.59, 3.28, 17.87], [1.59, 5.26, 17.87], [1.59, 1.29, 17.87], [0.0, 3.28, 19.15], [0.0, 0.0, 19.85], [6.36, 3.28, 21.13], [1.59, 0.0, 21.18], [1.59, 1.99, 21.15], [1.59, 4.57, 21.15], [6.36, 6.55, 22.52], [6.36, 3.29, 23.11], [0.02, 6.55, 24.59], [1.6, 3.29, 24.4], [1.62, 5.31, 24.52], [1.6, 1.27, 24.48], [6.37, 3.31, 25.61], [3.18, 6.55, 6.72], [3.18, 3.28, 8.08], [4.77, 0.0, 7.84], [4.77, 2.07, 7.87], [4.77, 4.49, 7.89], [3.18, 0.01, 9.28], [3.18, 3.27, 10.04], [3.18, 6.55, 11.27], [4.77, 3.27, 11.35], [4.77, 5.26, 11.31], [4.77, 1.29, 11.31], [3.18, 3.28, 12.6], [3.18, 0.0, 13.3], [3.18, 3.28, 14.59], [4.77, 0.0, 14.59], [4.77, 1.99, 14.59], [4.77, 4.56, 14.59], [3.18, 0.0, 15.88], [3.18, 3.28, 16.58], [3.18, 0.0, 17.87], [4.77, 3.28, 17.87], [4.77, 5.26, 17.87], [4.77, 1.29, 17.87], [3.18, 3.28, 19.15], [3.18, 0.0, 19.85], [3.18, 3.27, 21.13], [4.77, 6.55, 21.18], [4.77, 1.99, 21.15], [4.77, 4.57, 21.14], [3.18, 6.55, 22.5], [3.19, 3.28, 23.11], [3.19, 0.03, 24.52], [4.77, 3.29, 24.41], [4.77, 5.31, 24.52], [4.78, 1.26, 24.54], [3.18, 3.26, 25.62], [3.52, 3.33, 37.99], [4.16, 5.3, 35.92], [3.53, 3.34, 33.83], [4.16, 5.3, 31.76], [3.51, 3.32, 29.68], [4.17, 5.34, 27.61], [4.79, 0.71, 37.99], [5.43, 2.68, 35.92], [4.8, 0.72, 33.83], [5.43, 2.68, 31.76], [4.8, 0.69, 29.71], [5.35, 2.57, 27.74], [0.98, 2.02, 37.99], [1.61, 3.99, 35.92], [0.98, 2.03, 33.83], [1.62, 4.0, 31.76], [0.99, 2.01, 29.66], [1.62, 4.07, 27.74], [2.25, 5.95, 37.99], [2.88, 1.37, 35.92], [2.25, 5.96, 33.83], [2.88, 1.38, 31.76], [2.22, 5.98, 29.71], [2.81, 1.24, 27.57], [6.06, 4.64, 37.99], [0.34, 0.06, 35.92], [6.07, 4.65, 33.83], [0.34, 0.06, 31.76], [6.04, 4.64, 29.67], [0.29, 0.04, 27.39]], "largest_force_eV_per_A": 0.047}, "notes_on_the_results": {"known_limit": "Against measurements of liquid metals on crystals with a gap, this method's works of separation did worse than predicting no change. They are those of ideal, clean faces, and can be many times the measured ones, above all on diamond, SiC and nitrides. ", "warnings": ["Alone, the slab of CoF₂ has states deep in its gap, as a face that isn't fully reconstructed does. Its bare levels, the dipole and the work may therefore be far from a real surface's, and so may the line-up where the crystals hardly bond.", "CoF₂'s d shells can be filled in several ways of nearly equal energy, and no lower one was sought, in the bulk or in a slab. Its gap and the work are less sure for that."]}, "run_times": ["structure search with the learned potential PET-MAD and D3 (102 atoms): 191 s on 16 vCPUs (Intel Xeon).", "r²SCAN+rVV10 potentials and edges of a bulk crystal in our DFT code (6 atoms): 6 s on 16 vCPUs (AMD EPYC).", "HSE06 band edges of a bulk crystal in our DFT code (6 atoms): 8 s on 16 vCPUs (AMD EPYC).", "r²SCAN+rVV10 relaxation of a slab in our DFT code, 4 runs (30 to 102 atoms): 59 to 3,843 s each on 16 vCPUs (AMD EPYC, Intel Xeon).", "r²SCAN+rVV10 single point of a slab in our DFT code (102 atoms): 703 s on 60 vCPUs (Intel Xeon).", "r²SCAN+rVV10 single point of a slab in our DFT code, 2 runs (30 to 72 atoms): 63 to 541 s each on 16 vCPUs (Intel Xeon)."]}